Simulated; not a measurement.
{"formula": "RaGa2O4", "space_group": "P6_322", "property": "orbital make-up of the electronic states", "method": {"name": "r²SCAN, with Löwdin's projections of the states", "program": "our DFT code", "known_error": "In our tests on 61 crystals, our DFT code and VASP agreed within 0.05 eV on a centre and 1 point on a share nine times in ten, but another choice of orbitals often changes a share by 10 to 60% of itself, and typically moves a centre by 0.1 eV, or by 0.3 for an early metal's d and 0.7 for a metal's p."}, "notes": ["Our DFT code projects the states on free atoms' orbitals, made orthogonal by Löwdin's method, and our own script averages over energy, so counts and shares are approximate.", "A shell's centre is the mean energy of the middle 80% of its filled states, over all its element's atoms, and its marks are the means around their 10% and 90% points. Its count includes its share of the bonds, so a formally empty shell has one too.", "What a shell has below the lowest energy that is counted, as in the 2s bands of N, O and F, is left out, so its count can be short.", "Energies are from the valence-band top, and states are counted down to −12 eV, or −17 for Ga 4s. A shell may have gaps between its marks, so its centre is a mean and needn't be a level. Weight in a distant band can pull a mark far out, and the centre too.", "The shares of the highest filled and the lowest empty state are means over any states that are degenerate with them. Those within 0.3 eV can differ, since a flatter band nearby can outweigh that state.", "The empty d shell of Ra is projected on for the shares, and not for the counts.", "The d shell of Ra is wide enough to take in part of the neighbours' states, so its weight in the filled states can be too high.", "The values leave out spin–orbit coupling.", "The remaining notes are on the crystal's structure and ground state.", "Nearly all the compounds of Ra from which the hull is built are copies of like elements' compounds, so a missing competing phase is likelier than usual.", "The gap in r²SCAN is typically 20 to 30% too narrow, by our tests."], "caution": "Some of these results are doubtful; see the notes after them.", "structure": {"cell": {"a": 5.368, "c": 9.244}, "sites": [["Ra", "2b", 0, 0, 0.25], ["Ga", "4f", "1/3", "2/3", 0.0517], ["O", "2c", "1/3", "2/3", 0.25], ["O", "6g", 0.66, 0, 0]], "relaxed_in": "r²SCAN", "starting_structure": "a guess, made by putting other elements into another crystal's structure, with its cell estimated from like compounds, by learned potentials and a fit to DFT's volumes"}, "values": {"filled_shells": {"Ga 4s": {"electrons_per_atom": 0.5, "centre_eV": -5.06, "lower_mark_eV": -6.9, "upper_mark_eV": -3.2}, "Ga 4p": {"electrons_per_atom": 0.9, "centre_eV": -2.98, "lower_mark_eV": -8.3, "upper_mark_eV": -1.3}, "O 2p": {"electrons_per_atom": 5.1, "centre_eV": -1.47, "lower_mark_eV": -4.4, "upper_mark_eV": -0.2}}, "shares_within_0.3_eV_of_the_valence_band_top_percent": {"O 2p": 95, "Ra 6d": 2, "the rest": 3}, "shares_within_0.3_eV_of_the_conduction_band_bottom_percent": {"Ga 4s": 14, "O 2p": 10, "Ga 4p": 2, "Ra 6d": 2, "the rest": 72}, "shares_of_the_highest_filled_state_percent": {"O 2p": 93, "the rest": 6}, "shares_of_the_lowest_empty_state_percent": {"Ga 4s": 14, "O 2p": 7, "Ra 6d": 2, "Ga 4p": 2, "the rest": 77}}, "ground_state": {"method": "r²SCAN", "program": "our DFT code", "energy_above_hull_meV_per_atom": 8, "magnetic_order": "none"}, "notes_on_the_results": {"notes": ["The rest of the states lies in shells that aren't named, such as most elements' outer s, or in no orbital, as between the atoms. At the conduction-band bottom it is so large that the named shells are a poor description. Most metals' empty p shells aren't projected on, so their neighbours' counts and shares take in part of that weight.", "The remaining notes are on the crystal's structure and ground state.", "The crystal lies 8 meV per atom above another structure of this formula, one built by analogy with a form of BaGa₂O₄, in space group P6_3."]}, "run_times": {"this_property": ["Our DFT code, r²SCAN single point with density of states, 2 runs (14 atoms, 108 k-points, 864-point k-mesh for the density of states): 12 to 29 s each on 16 vCPUs.", "Of these, the runs added for the analysis of the shells (methods run: r²SCAN) used 7.7 vCPU-minutes.", "Of these, the runs added for the analysis of the band edges (methods run: r²SCAN) used 3.2 vCPU-minutes.", "A calculation may also rest on runs that weren't added for it."]}}